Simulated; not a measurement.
{"series": "Core-level shifts of the host's atoms around a guest on a site of B next to an interstitial H in cubic BN", "what_changes": "the guest and the charge, and with them at times the shape or the kind of site", "about": "These values are gathered from the members' own records, and the series may have further members that aren't given here. A pair of members is compared in the methods that have both. The methods disagree on it if two put it in opposite orders, each by more than any stated margin, and it's otherwise too close to tell if one is within that margin. Signs are counted likewise. A percentage is null where the mean size is within the margin. Agreement between methods doesn't show that they're right.", "quantities": [{"quantity": "the N 1s shift of any N that is bonded to H, or else of the defect's own N, or else of the one whose bonds it changes most, or if our count of bonds finds none, of the one within 5.5 Å that has the largest initial-state shift, against its own site in the perfect crystal (or, if it's on none, the mean of the sites), in eV", "methods_and_checks": ["Each is a ΔSCF shift in VASP, with a whole core hole, on r²SCAN's structure in a cell of 216 sites, and is positive for a higher binding energy. A small v is a vacancy. This method missed its lab check: r²SCAN's shifts of hosts' atoms were a mean 56% off those measured for the same bonds at surfaces, at interfaces and in films, mostly too large at charged defects and too small at neutral ones, and its shifts of guests were 89% off. That of Si–H in silicon had the wrong sign, and no metal's line was checked."], "members": [{"member": "Be_B–H_i(0)", "note": "The N is on or near a site of its own, 1.0 Å from the nearest part of the defect, and has 1 H at 1.02 Å and 3 B at 1.56 to 1.57 Å. Another N shifts the other way, by -0.70 eV in r²SCAN.", "r²SCAN": 0.78, "HSE06": 0.76, "PBEsol": 0.69}, {"member": "C_B–H_i(-2)", "note": "The N is on or near a site of its own, 1.5 Å from the nearest part of the defect, and has 1 C at 1.47 Å and 3 B at 1.51 to 1.62 Å.", "r²SCAN": -0.69, "HSE06": -0.69, "PBEsol": -0.68}, {"member": "C_B–H_i(0)", "note": "The N is on or near a site of its own, 1.3 Å from the nearest part of the defect, and has 1 H at 1.27 Å and 3 B at 1.47 Å.", "r²SCAN": -2.27, "HSE06": -2.38, "PBEsol": -2.2}, {"member": "Mg_B–H_i(-2)", "note": "The N is on or near a site of its own, 1.9 Å from the nearest part of the defect, and has 3 B at 1.46 to 1.52 Å and 1 Mg at 1.85 Å.", "r²SCAN": -3.09, "HSE06": -3.18, "PBEsol": -3.07}, {"member": "Mg_B–H_i(0)", "note": "The N is on or near a site of its own, 1.0 Å from the nearest part of the defect, and has 1 H at 0.99 Å, 3 B at 1.59 to 1.60 Å and 1 Mg at 1.84 Å. Another N shifts the other way, by -1.39 eV in r²SCAN.", "r²SCAN": 0.65, "HSE06": 0.62, "PBEsol": 0.58}, {"member": "Si_B–H_i(0)", "note": "The N is on or near a site of its own, 1.7 Å from the nearest part of the defect, and has 3 B at 1.52 to 1.60 Å and 1 Si at 1.71 Å.", "r²SCAN": -0.24, "HSE06": -0.27, "PBEsol": -0.24}], "agreement": {"margin": 0.1, "all methods": {"on_each_member's_sign": {"agree": 6, "disagree": 0}, "on_each_pair's_order": {"agree": 15, "disagree": 0}}, "HSE06 against r²SCAN": {"on_each_member's_sign": {"agree": 6, "disagree": 0}, "on_each_pair's_order": {"agree": 15, "disagree": 0}, "mean_difference": -0.0467, "mean_absolute_difference_as_percent_of_the_mean_size": 3.6, "mean_absolute_difference_in_changes_between_members_as_percent_of_their_mean_size": 2.7}, "PBEsol against r²SCAN": {"on_each_member's_sign": {"agree": 6, "disagree": 0}, "on_each_pair's_order": {"agree": 15, "disagree": 0}, "mean_difference": -0.01, "mean_absolute_difference_as_percent_of_the_mean_size": 3.4, "mean_absolute_difference_in_changes_between_members_as_percent_of_their_mean_size": 3.8}}}, {"quantity": "the B 1s shift of the defect's own B, or else of the one whose bonds it changes most, or if our count of bonds finds none, of the one within 5.5 Å that has the largest initial-state shift, against its own site in the perfect crystal (or, if it's on none, the mean of the sites), in eV", "methods_and_checks": ["Each is a ΔSCF shift in VASP, with a whole core hole, on r²SCAN's structure in a cell of 216 sites, and is positive for a higher binding energy. A small v is a vacancy. This method missed its lab check: r²SCAN's shifts of hosts' atoms were a mean 56% off those measured for the same bonds at surfaces, at interfaces and in films, mostly too large at charged defects and too small at neutral ones, and its shifts of guests were 89% off. That of Si–H in silicon had the wrong sign, and no metal's line was checked. In our test on one pair of gas molecules, the frozen core of this PAW file for B made the B 1s shift 7% larger than all-electron ΔSCF's in PySCF."], "members": [{"member": "C_B–H_i(-2)", "note": "The B is on or near a site of its own, 1.6 Å from the nearest part of the defect, and has 3 N at 1.46 to 1.60 Å and 1 C at 1.59 Å.", "r²SCAN": -2.86, "HSE06": -2.89, "PBEsol": -2.79}, {"member": "Mg_B–H_i(-2)", "note": "The B is on or near a site of its own, 1.2 Å from the nearest part of the defect, and has 1 H at 1.16 Å and 3 N at 1.52 to 1.58 Å.", "r²SCAN": -2.52, "HSE06": -2.51, "PBEsol": -2.49}, {"member": "Si_B–H_i(0)", "note": "The B is on or near a site of its own, 1.6 Å from the nearest part of the defect, and has 4 N at 1.57 to 1.60 Å. It was chosen for its initial-state shift.", "r²SCAN": 0.25, "HSE06": 0.29, "PBEsol": 0.24}], "agreement": {"margin": 0.1, "all methods": {"on_each_member's_sign": {"agree": 3, "disagree": 0}, "on_each_pair's_order": {"agree": 3, "disagree": 0}}, "HSE06 against r²SCAN": {"on_each_member's_sign": {"agree": 3, "disagree": 0}, "on_each_pair's_order": {"agree": 3, "disagree": 0}, "mean_difference": 0.00667, "mean_absolute_difference_as_percent_of_the_mean_size": 1.4, "mean_absolute_difference_in_changes_between_members_as_percent_of_their_mean_size": 2.3}, "PBEsol against r²SCAN": {"on_each_member's_sign": {"agree": 3, "disagree": 0}, "on_each_pair's_order": {"agree": 3, "disagree": 0}, "mean_difference": 0.03, "mean_absolute_difference_as_percent_of_the_mean_size": 2.0, "mean_absolute_difference_in_changes_between_members_as_percent_of_their_mean_size": 2.6}}}]}